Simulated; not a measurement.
{"film": "amorphous Ga–Zn oxide (Ga:Zn = 1:5)", "defect": "one H in an oxygen vacancy", "series": "Single H atoms in oxygen vacancies in amorphous Ga–Zn oxide (Ga:Zn = 1:5), from site to site", "method": "Plane-wave PAW DFT in our DFT code, at the one k-point (¼, ¼, ¼) and at the film's own fixed lattice. r²SCAN found the structures, with the middle of a smooth cutoff at 330 eV in the searches and then at 540 eV. HSE06, DD-PBE0 and HISS are single points at those structures, at 510 eV. DD-PBE0 has 1/ε∞ = 0.288 of exact exchange, by the film's calculated ε∞, and HISS is a double range-separated hybrid. An even number of electrons was relaxed without spin, and then tested for a lower magnetic state in r²SCAN, but in the hybrids only at saddles with a narrow gap. \"HSE06, relaxed\" is no single point, but has each structure converged again in HSE06. At each charge DFT relaxed starting structures about the site, and for a full shell that stayed there a learned potential proposed more. The lowest form at the site was taken, which needn't be the lowest in the cell. Where hops were searched, it then settled, step by step, into any lower minimum that it reaches with its electrons kept, either over less than 0.2 eV or, if that minimum is no hop away, by a way no higher than its lowest hop. Values are for the settled form unless they say otherwise. Only forms with the H on metal were searched, and a hydroxyl beside trapped electrons may lie lower. Further electrons count as the defect's if a metal within 4.2 Å of the H has a good share of them, so their trap may be a new bond beside it. Some starts at −1 moved metals or an O by 1 to 3 Å to make room for one, and how fast such a form arises is unknown. The learned potential followed up only the first round of those starts, and only where that gave a new or lower form. A hop moves an O or H by over 1.5 Å to another site, or changes what an H is bonded to. It keeps any trapped electrons at every minimum and saddle on its way, and in r²SCAN has a barrier back of at least 0.15 eV. Its barrier is r²SCAN's highest saddle over the start, with no zero-point energy or correction for images. Where it has several, those within 0.1 eV of that one were tested too, and some lower ones, as where its prefactor is large. Its rate adds the waiting time over any of them that lengthens the wait by a quarter or more in some method. An untested one may still be the slowest. A rate is along that one way, and counts no time in any minimum but the start. A hop's end may fall further. A single hop may be undone, so these aren't the activation energies of diffusion. Climbing-image nudged elastic bands (NEBs) ran towards the likeliest neighbouring minima. A saddle was sought at each hump, and any that converged was relaxed down both sides, until saddles, or NEBs with no hump, joined the two ends, or a few rounds had run. The lowest hops found are given, with each sort of end in turn. Rates are from harmonic transition-state theory with quantum modes and no thermal expansion, times Skodje and Truhlar's tunnelling factor for a parabolic barrier. A prefactor is one saddle's rate divided by exp(−barrier/kT), so it includes the zero-point energy, which the barrier leaves out. Every method's rate has r²SCAN's prefactor, in which any other mode within 15 cm⁻¹ of zero counts as 15. The modes are the whole cell's, at the lower cutoff. Structures and charges are r²SCAN's. In, Ga and Zn count as bonded to O within 2.65, 2.35 and 2.5 Å, and to H within 2.45, 2.2 and 2.25. A bond to O is broken or made if it passes that by 0.15 Å on both sides. Coordinates are in Å from the O, the vacant site, the H or the middle of two H.", "film's_making": "The film is modelled by 7 cubic, periodic and stoichiometric cells of 150 atoms, with no surface and no hydrogen of their own. A learned potential cooled each from a melt, at 30 K/ps from 1,900 to 700 K, at no pressure. Most compositions were cooled more slowly, but those like this one then tend to crystallise. 1 more of this film's cells was dropped for beginning to crystallise. r²SCAN relaxed the cells to zero pressure, though a cube keeps a shear stress of about 1 GPa, and aged them: it put a vacancy (neutral, and +2) or a proton at each O, or a hydride beside each metal atom, relaxed, undid that and relaxed again, and kept any form that was over 0.04 eV lower with no O–O or metal–metal bond. A wider search can still find lower ones. A sputtered or ALD film isn't made so, and its structure may differ.", "known_errors": "At 34 sites r²SCAN's search was repeated with twice the effort and another seed. Of their 50 lowest barriers, 37 stayed within 0.05 eV. The rest moved by a median of 24%, and three several-fold, mostly as the defect began in another form. At the full cutoff and with opposite finite differences, 12 hops' r²SCAN prefactors moved by 0.08 of a decade (root mean square; 20%), but the harmonic approximation itself wasn't tested. Converged again in cells eight times as large, in r²SCAN at the lower cutoff, 61 barriers moved by 0.10 eV (root mean square; 12% of their mean), and most where the defect rearranges the film widely. Nine more had saddles whose filled level lay over r²SCAN's conduction edge or within 0.3 eV of it, and at least four of those ionised. Even with their electrons kept at the defect, the nine fell by 25% on average (17% in HSE06 at those structures), and two by over 75%. At the same structures, 31 r²SCAN barriers differed in VASP by 0.05 eV (root mean square; 6%). Against the RPA at the same structures, 36 barriers of defects with H were on average 12% lower in r²SCAN, and 7 to 8% in HSE06 and DD-PBE0, while HISS's scattered by 12%. For 24 of bare vacancies, the root mean square difference was 5% in HSE06 and DD-PBE0, 10% in r²SCAN and 14% in HISS.", "lab_check": "We found no measured barrier or rate that is known to be this defect's, so these values are unchecked. Models of films' anneals and transistors' drift that were built on like calculations have missed their tests against measurements.", "cell": {"atoms": "Ga12 Zn60 O78", "side_Å": 12.46, "film's_density_g/cm³": 5.27}, "site": "cell 4, site 130 (GaZn3), an O that was chosen at random, apart from its cell's others", "charges": [{"charge": "+1", "start": {"vacant_O_site_in_the_perfect_film": {"its_metals_(and_how_many_O_each_has)": "Ga at 1.84 Å (4 O), Zn at 1.96 Å (4 O), Zn at 2.06 Å (4 O), Zn at 2.15 Å (4 O)", "Bader_charge_e": -1.3, "electron's_potential_energy_over_the_mean_at_O_eV": -0.46}, "hydrogen_is": "H on metal", "hydrogen": [{"nearest_O_Å": 2.766, "its_metals": "Ga at 1.60 Å (3 O), Zn at 1.93 Å (3 O)", "Bader_charge_e": -0.42}]}, "search": "36 relaxations at neighbouring places, 24 NEBs and 27 saddles", "hops": [{"hop": "from H on metal to a hydroxyl", "saddles_on_the_way": 1, "H_moves_Å": [1.94], "film's_change": {"furthest_move": "O by 0.94 Å", "move_over_0.5_Å": "2 O and 3 Zn", "bonds_broken": "4 Zn–O", "bonds_made": "2 Zn–O"}, "saddle": {"its_unstable_mode_moves_most": "H", "hydrogen": [{"nearest_O_Å": 1.483, "its_metals": "Zn at 1.92 Å (2 O), Ga at 2.16 Å (3 O)", "Bader_charge_e": 0.04}], "atoms_within_3.5_Å_of_the_moving_H_xyz": "H 0.00 0.00 0.00; O -0.64 1.33 0.08; Zn 1.09 -0.94 -1.28; Ga 0.39 -1.89 0.95; Zn 1.04 2.33 0.76; Ga -1.46 2.13 -1.37; Zn -2.32 -0.88 1.83; O 1.90 0.39 -2.40; O -0.79 -1.82 2.38; O 0.63 1.76 2.51; Zn -1.88 2.23 1.51; O 1.06 -2.68 -1.97", "imaginary_wavenumber_cm⁻¹": 1261}, "end": {"hydrogen_is": "a hydroxyl", "hydrogen": [{"nearest_O_Å": 0.978, "next_O_Å": 2.87, "between_those_O_Å": 2.69, "nearest_O's_metals": "Ga at 1.87 Å (4 O), Zn at 2.11 Å (5 O), Zn at 2.15 Å (4 O)", "Bader_charge_e": 0.57}], "trapped_electrons": {"of_the_highest_filled_level": "Zn with 2 O has 12% (and gains 0.50 e), Ga with 3 O has 12% (and gains 0.68 e)", "closest_of_those_metals": "Zn–Ga at 2.43 Å, against 3.20 in the perfect film"}}, "end_over_the_start_eV": {"r²SCAN": 0.26, "HSE06": 0.22, "DD-PBE0": 0.23, "HISS": 0.32, "HSE06, relaxed": 0.23}, "barrier_eV": {"r²SCAN": 1.18, "HSE06": 1.24, "DD-PBE0": 1.31, "HISS": 1.51, "HSE06, relaxed": 1.24}, "barrier's_range_across_methods": {"eV": 0.33, "percent_of_their_mean": 25}, "zero-point_change_eV": -0.12, "rates": {"100 °C": {"prefactor_THz": 2900.0, "log10_of_the_rate_per_second": {"r²SCAN": -0.5, "HSE06": -1.3, "DD-PBE0": -2.2, "HISS": -4.9, "HSE06, relaxed": -1.3}, "range_in_decades": 4.4, "H's_rate_over_D's": 4.4}, "250 °C": {"prefactor_THz": 730.0, "log10_of_the_rate_per_second": {"r²SCAN": 3.5, "HSE06": 2.9, "DD-PBE0": 2.3, "HISS": 0.3, "HSE06, relaxed": 2.9}, "range_in_decades": 3.1, "H's_rate_over_D's": 2.4}, "400 °C": {"prefactor_THz": 430.0, "log10_of_the_rate_per_second": {"r²SCAN": 5.8, "HSE06": 5.3, "DD-PBE0": 4.8, "HISS": 3.3, "HSE06, relaxed": 5.3}, "range_in_decades": 2.4, "H's_rate_over_D's": 1.9}}}, {"hop": "H moves among the metals", "saddles_on_the_way": 1, "H_moves_Å": [2.72], "film's_change": {"furthest_move": "O by 1.93 Å", "move_over_0.5_Å": "5 O and 3 Zn", "bonds_broken": "1 Ga–O and 5 Zn–O", "bonds_made": "1 Ga–O and 2 Zn–O"}, "saddle": {"its_unstable_mode_moves_most": "H", "hydrogen": [{"nearest_O_Å": 2.529, "its_metals": "Zn at 1.59 Å (2 O)", "Bader_charge_e": -0.39}], "atoms_within_3.5_Å_of_the_moving_H_xyz": "H 0.00 0.00 0.00; Zn 1.22 0.01 -1.02; Ga 0.95 -1.75 1.15; O -0.30 2.39 0.77; O 1.68 -1.82 -0.65; Zn -1.61 -0.07 2.02; O -0.19 -1.16 2.56; Ga -1.06 2.86 -0.82; O -3.04 -0.45 0.85; Zn -3.06 0.01 -1.02; O 2.34 1.11 -2.00; O -0.19 -3.17 0.95; Zn 1.50 2.67 1.38; O -2.39 1.79 -1.62", "imaginary_wavenumber_cm⁻¹": 166}, "end": {"hydrogen_is": "H on metal", "hydrogen": [{"nearest_O_Å": 2.761, "its_metals": "Zn at 1.60 Å (2 O), Zn at 1.72 Å (3 O)", "Bader_charge_e": -0.39}]}, "end_over_the_start_eV": {"r²SCAN": 0.64, "HSE06": 0.62, "DD-PBE0": 0.63, "HISS": 0.63}, "barrier_eV": {"r²SCAN": 1.4, "HSE06": 1.39, "DD-PBE0": 1.42, "HISS": 1.49, "HSE06, relaxed": 1.39}, "barrier's_range_across_methods": {"eV": 0.11, "percent_of_their_mean": 8}, "zero-point_change_eV": -0.05, "rates": {"100 °C": {"prefactor_THz": 64.0, "log10_of_the_rate_per_second": {"r²SCAN": -5.1, "HSE06": -4.9, "DD-PBE0": -5.3, "HISS": -6.4, "HSE06, relaxed": -4.9}, "range_in_decades": 1.4, "H's_rate_over_D's": 1.3}, "250 °C": {"prefactor_THz": 53.0, "log10_of_the_rate_per_second": {"r²SCAN": 0.2, "HSE06": 0.4, "DD-PBE0": 0.1, "HISS": -0.7, "HSE06, relaxed": 0.4}, "range_in_decades": 1.0, "H's_rate_over_D's": 1.2}, "400 °C": {"prefactor_THz": 49.0, "log10_of_the_rate_per_second": {"r²SCAN": 3.2, "HSE06": 3.3, "DD-PBE0": 3.1, "HISS": 2.5, "HSE06, relaxed": 3.3}, "range_in_decades": 0.8, "H's_rate_over_D's": 1.2}}, "notes": ["At the end, relaxing in HSE06 led to another structure, with a move of 2.1 Å, so that has no value."]}, {"hop": "from H on metal to a hydroxyl", "saddles_on_the_way": 1, "H_moves_Å": [2.51], "film's_change": {"furthest_move": "Zn by 0.76 Å", "move_over_0.5_Å": "1 Zn"}, "saddle": {"its_unstable_mode_moves_most": "H", "hydrogen": [{"nearest_O_Å": 1.405, "next_O_Å": 2.42, "between_those_O_Å": 3.26, "nearest_O's_metals": "Zn at 1.94 Å (3 O), Zn at 1.94 Å (4 O), Zn at 1.96 Å (4 O)", "its_metals": "Zn at 1.73 Å (3 O), Ga at 1.79 Å (3 O)", "Bader_charge_e": -0.01}], "atoms_within_3.5_Å_of_the_moving_H_xyz": "H 0.00 0.00 0.00; O 0.52 -0.54 -1.19; Zn 1.21 1.13 -0.50; Ga -0.21 0.02 1.78; O -1.06 -1.63 1.44; Zn 1.77 -1.98 -0.76; Ga -1.20 -2.63 -0.07; Zn -0.41 -0.54 -2.90; O 1.36 -0.25 2.76; O 2.91 -1.39 0.81; O -2.05 -2.07 -1.65; O 1.21 2.71 -1.56; O 0.45 -3.37 -0.32; O -1.44 0.27 3.17", "imaginary_wavenumber_cm⁻¹": 1263}, "end": {"hydrogen_is": "a hydroxyl", "hydrogen": [{"nearest_O_Å": 0.969, "next_O_Å": 2.23, "between_those_O_Å": 3.11, "nearest_O's_metals": "Zn at 2.01 Å (4 O), Zn at 2.05 Å (4 O), Zn at 2.07 Å (2 O)", "Bader_charge_e": 0.56}], "trapped_electrons": {"in_a_bond_whose_level_is_mixed_with_r²SCAN's_highest_valence_state,_or_lies_under_it": "Ga with 3 O (and gains 0.63 e), Zn with 2 O (and gains 0.53 e)", "closest_of_those_metals": "Ga–Zn at 2.44 Å, against 3.20 in the perfect film"}}, "end_over_the_start_eV": {"r²SCAN": 0.06, "HSE06": -0.04, "DD-PBE0": -0.02, "HISS": 0.05, "HSE06, relaxed": -0.04}, "barrier_eV": {"r²SCAN": 1.43, "HSE06": 1.47, "DD-PBE0": 1.51, "HISS": 1.67, "HSE06, relaxed": 1.47}, "barrier's_range_across_methods": {"eV": 0.24, "percent_of_their_mean": 16}, "zero-point_change_eV": -0.06, "rates": {"100 °C": {"prefactor_THz": 220.0, "log10_of_the_rate_per_second": {"r²SCAN": -5.0, "HSE06": -5.5, "DD-PBE0": -6.1, "HISS": -8.2, "HSE06, relaxed": -5.5}, "range_in_decades": 3.2, "H's_rate_over_D's": 3.6}, "250 °C": {"prefactor_THz": 79.0, "log10_of_the_rate_per_second": {"r²SCAN": 0.1, "HSE06": -0.2, "DD-PBE0": -0.7, "HISS": -2.2, "HSE06, relaxed": -0.3}, "range_in_decades": 2.3, "H's_rate_over_D's": 2.1}, "400 °C": {"prefactor_THz": 54.0, "log10_of_the_rate_per_second": {"r²SCAN": 3.0, "HSE06": 2.7, "DD-PBE0": 2.4, "HISS": 1.2, "HSE06, relaxed": 2.7}, "range_in_decades": 1.8, "H's_rate_over_D's": 1.8}}}]}], "note_on_the_runs": "A run of rough relaxations has up to four, with the time of all and the steps of the longest.", "run_times": ["rough r²SCAN relaxations of a search, in our DFT code, 9 runs (150 atoms): 352 to 1,385 s each on 4 vCPUs (AMD EPYC, Intel Xeon).", "rough r²SCAN bands, with their saddles and descents, in our DFT code, 15 runs (150 atoms): 288 to 2,954 s each on 8 vCPUs (AMD EPYC, Intel Xeon).", "rough r²SCAN bands, with their saddles and descents, in our DFT code, 9 runs (150 atoms): 200 to 3,854 s each on 4 vCPUs (AMD EPYC, Intel Xeon).", "r²SCAN saddle search and single point, in our DFT code, 3 runs (150 atoms): 263 to 520 s each on 8 vCPUs (Intel Xeon).", "single points in HSE06, DD-PBE0, HISS, with the search for lower states, in our DFT code, 6 runs (150 atoms): 37 to 56 s each on one H100.", "HSE06 saddle search and single point, in our DFT code, 3 runs (150 atoms): 23 to 42 s each on one H100.", "r²SCAN relaxation and single point, in our DFT code, 3 runs (150 atoms): 147 to 287 s each on 8 vCPUs (AMD EPYC, Intel Xeon).", "HSE06 relaxation and single point, in our DFT code, 3 runs (150 atoms): 20 to 42 s each on one H100.", "the whole cell's rough r²SCAN force constants, by finite differences, in our DFT code, 4 runs (150 atoms): 138 to 168 s each on one H100."]}